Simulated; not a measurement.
{"title": "Diffusion of Ti through TaC, as an interstitial", "series": ["Guests in TaC, between the sites", "Ti in conducting carbides, between the sites"], "method": "Plane-wave PAW DFT in our DFT code, in a neutral periodic cell of the ideal crystal, of fixed size, at 0 K, with no zero-point energy or spin–orbit coupling. The learned potential PET-OMat-S 1.0 proposed starting structures, and gives none of the values. r²SCAN relaxed them with quicker settings: a 2×2×2 k-mesh, a smearing of 0.2 eV, coarser grids, larger cores for a host's late metals, and plane waves that fade out around 390 eV. r²SCAN's energies are single points at those structures, on a 5×5×5 mesh (interpolated from a coarser one) with that cutoff at 390 eV and a search for lower electronic and magnetic states, and are extrapolated from a smearing of 0.1 eV to none. PBEsol, RPBE and optB86b-vdW gave single points on the coarse mesh, with spin only where r²SCAN has moments and with those structures stretched to each one's own lattice, and take r²SCAN's correction for the mesh. HSE06 did likewise at r²SCAN's lattice, for r²SCAN's lowest form and highest saddle alone, though a hybrid on so coarse a mesh is unreliable in a conductor. Tantalum has 13 valence electrons.", "search": "The potential found 6 forms and tried 32 paths between them. r²SCAN then made 11 relaxations, screened the saddles that could matter by single points, and made 2 climbing-image elastic bands, from bent starts. No saddle's vibrations were calculated. The search lets the guest push out a host atom that stays near, but adds no other defect to the ideal crystal. This is diffusion through the perfect lattice, while in a real film grain boundaries are often much faster.", "definitions": "The migration barrier is the highest saddle of the lowest path found on which the guest can travel without end, over the defect's lowest form. The highest saddle over the guest's own element is the solution energy plus the barrier. The guest comes from hexagonal close-packed Ti. The host's formation energy takes its carbon from diamond. A relaxation volume is by how much the defect would swell a free crystal, and directions are on the conventional cell's three axes.", "known_errors": "Interstitials' barriers in compounds haven't been checked against measurements. In tests, a final mesh 1.6 times as dense moved 9 barriers by 0.01 eV on average (0.4% of their size, and 0.03 eV at most), and 21 vacancies' formation energies by 0.03 eV on average (1.4% of their size, and 0.13 eV at most). Cells of twice the size moved 14 barriers by 0.09 eV on average (3.0% of their size, and 0.39 eV at most), and 12 vacancies' formation energies by 0.07 eV on average (2.3% of their size, and 0.29 eV at most). VASP in our DFT code's place moved 7 barriers by 0.01 eV on average (0.3% of their size, and 0.02 eV at most), and 4 vacancies' formation energies by 0.01 eV on average (0.3% of their size, and 0.02 eV at most). The search can miss a lower path or form. Of 53 routes that a test searched again, twice as hard and with other potentials, 4 ended with a saddle or a resting form over 0.1 eV lower, and 2 with one that much higher, by up to 23% of the barrier. ", "host": {"name": "TaC", "structure": "rock salt", "space_group": "Fm-3m (225)", "r²SCAN lattice constants, Å": [4.462, 4.462, 4.462], "r²SCAN bulk modulus, GPa": 336, "supercell": "128 sites, at least 12.62 Å from their images", "formation energy, eV per atom": {"r²SCAN": -0.74, "PBEsol": -0.68, "RPBE": -0.65, "optB86b-vdW": -0.7}, "r²SCAN mean Bader charges, e": {"Ta": 2.01, "C": -2.01}, "r²SCAN chemical potentials, in eV from the pure elements'": {"Ta-rich (where C vacancies cost nothing)": {"Ta": -0.85, "C": -0.63}, "C-rich": {"Ta": -1.48, "C": 0.0}}}, "values": {"migration barrier, eV": {"r²SCAN": 0.71, "PBEsol": 0.6, "RPBE": 0.64, "optB86b-vdW": 0.64, "HSE06": 0.77}, "solution energy, eV": {"r²SCAN": 8.9, "PBEsol": 9.0, "RPBE": 8.81, "optB86b-vdW": 8.78}, "highest saddle over the guest's own element, eV": {"r²SCAN": 9.61, "PBEsol": 9.61, "RPBE": 9.45, "optB86b-vdW": 9.41}, "directions": "That barrier is for travel in all three dimensions.", "agreement": "r²SCAN, PBEsol, RPBE and optB86b-vdW put the migration barrier from 0.60 to 0.71 eV, a spread of 15% of r²SCAN's value."}, "rates": {"about": "Each is log₁₀ of a rate in s⁻¹, as ν exp(−E/kT) with that functional's energy. ν is 3.7 THz, the frequency in a sine-shaped well of the limiting hop's r²SCAN height, length and mass. That leaves out the entropy and the number of equivalent hops, which can add two or more decades, and an error of 0.1 eV is 0.75 decades at 400 °C.", "one interstitial's passages over the highest saddle": {"100 °C": {"r²SCAN": 3.0, "PBEsol": 4.4, "RPBE": 3.9, "optB86b-vdW": 4.0}, "400 °C": {"r²SCAN": 7.3, "PBEsol": 8.1, "RPBE": 7.8, "optB86b-vdW": 7.8}, "800 °C": {"r²SCAN": 9.3, "PBEsol": 9.7, "RPBE": 9.6, "optB86b-vdW": 9.6}}}, "the lowest form, in r²SCAN": {"form": "The guest lies off the sites, 1.92 Å from the nearest.", "guest's nearest atoms' distances, Å": {"C": [1.97, 1.97, 1.97, 1.97], "Ta": [2.38, 2.38, 2.38, 2.38]}, "guest's Bader charge, e": 1.19, "guest's Bader volume, Å³": 7.2, "guest's moment, μB": 0.0, "relaxation volume, Å³": 22.6, "atoms around the guest (x y z from it, Å)": "C -1.14 -1.14 -1.14; C -1.13 1.14 1.14; C 1.14 1.14 -1.13; C 1.14 -1.13 1.14; Ta -1.37 -1.37 1.39; Ta -1.37 1.38 -1.37; Ta 1.39 -1.37 -1.37; Ta 1.38 1.37 1.37"}, "the highest saddle, in r²SCAN": {"on a hop in which": "the guest moves 2.24 Å", "guest's nearest atoms' distances, Å": {"C": [1.92, 1.92, 2.17], "Ta": [2.13, 2.36]}, "guest's Bader charge, e": 1.14, "guest's Bader volume, Å³": 7.9, "guest's moment, μB": 0.0, "relaxation volume, Å³": 22.4, "atoms around the guest (x y z from it, Å)": "C 1.66 -0.92 -0.30; C -0.92 1.66 -0.30; Ta -1.49 -1.49 -0.37; C -0.88 -0.88 1.78; Ta 1.65 1.65 -0.39; C 1.32 1.32 1.82; Ta 1.49 -0.96 2.01; Ta -0.96 1.49 2.01; C -0.90 -0.90 -2.41; Ta 1.38 -0.88 -2.51; Ta -0.88 1.38 -2.51; C 1.39 1.39 -2.55; Ta 1.39 -3.14 -0.30; Ta -3.14 1.39 -0.30; C -0.85 -3.37 -0.31; C -3.37 -0.85 -0.31"}, "path": {"about": "Energies here are r²SCAN's with the quicker settings, over form A, which is the lowest with the final ones. These hops can be repeated without end, and each round advances the guest by 1.58 Å along [1 0 1] on average.", "forms": {"A": {"energy, eV": 0.0, "form": "The guest lies off the sites, 1.92 Å from the nearest."}}, "hops": [{"from": "A", "to": "A", "in which": "the guest moves 2.24 Å", "top, eV": 0.69}]}, "run_times": ["r²SCAN relaxation of the perfect supercell, in our DFT code (128 atoms): 65 s on 16 vCPUs (AMD EPYC).", "r²SCAN single points at the full cutoff, on the fine mesh with a search for lower electronic states, and on the coarse mesh, in our DFT code, 3 runs (128 to 129 atoms): 639 to 778 s each on 16 vCPUs (AMD EPYC).", "single points in PBEsol, RPBE, optB86b-vdW, in our DFT code, 2 runs (128 to 129 atoms): 100 to 335 s each on 8 vCPUs (AMD EPYC).", "relaxations of a reference crystal or molecule in each functional, in our DFT code, 8 runs (1 to 8 atoms): 4 to 12 s each on 8 vCPUs (AMD EPYC).", "a search for forms and paths with the learned potential PET-OMat-S 1.0, which only proposes structures (129 atoms): 1,069 s on 8 vCPUs (AMD EPYC).", "a stretch of the search for the lowest path, which is many r²SCAN relaxations and elastic bands, in our DFT code (129 atoms): 2,173 s on 16 vCPUs (AMD EPYC).", "single points in HSE06, in our DFT code (129 atoms): 45 s on one H200."]}